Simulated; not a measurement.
{"title": "Diffusion of Ti through IrSi, as an interstitial", "series": ["Guests in IrSi, between the sites", "Ti in silicides, between the sites"], "method": "Plane-wave PAW DFT in our DFT code, in a neutral periodic cell of the ideal crystal, of fixed size, at 0 K, with no zero-point energy or spin–orbit coupling. The learned potential PET-OMat-S 1.0 proposed starting structures, and gives none of the values. r²SCAN relaxed them with quicker settings: a 2×2×2 k-mesh, a smearing of 0.2 eV, coarser grids, larger cores for a host's late metals, and plane waves that fade out around 390 eV. r²SCAN's energies are single points at those structures, on a 6×6×5 mesh (interpolated from a coarser one) with that cutoff at 570 eV and a search for lower electronic and magnetic states, and are extrapolated from a smearing of 0.1 eV to none. PBEsol, RPBE and optB86b-vdW gave single points on the coarse mesh, with spin only where r²SCAN has moments and with those structures stretched to each one's own lattice, and take r²SCAN's correction for the mesh.", "search": "The potential found 28 forms and tried 107 paths between them. r²SCAN then made 23 relaxations, screened the saddles that could matter by single points, and made 17 climbing-image elastic bands, from bent starts. No saddle's vibrations were calculated. The search lets the guest push out a host atom that stays near, but adds no other defect to the ideal crystal. This is diffusion through the perfect lattice, while in a real film grain boundaries are often much faster.", "definitions": "The migration barrier is the highest saddle of the lowest path found on which the guest can travel without end, over the defect's lowest form. The highest saddle over the guest's own element is the solution energy plus the barrier. The guest comes from hexagonal close-packed Ti. A relaxation volume is by how much the defect would swell the crystal at a fixed shape (which the bulk modulus also assumes), and directions are on the conventional cell's three axes.", "known_errors": "Interstitials' barriers in compounds haven't been checked against measurements. In tests, a final mesh 1.6 times as dense moved 9 barriers by 0.01 eV on average (0.4% of their size, and 0.03 eV at most), and 21 vacancies' formation energies by 0.03 eV on average (1.4% of their size, and 0.13 eV at most). Cells of twice the size moved 14 barriers by 0.09 eV on average (3.0% of their size, and 0.39 eV at most), and 12 vacancies' formation energies by 0.07 eV on average (2.3% of their size, and 0.29 eV at most). VASP in our DFT code's place moved 7 barriers by 0.01 eV on average (0.3% of their size, and 0.02 eV at most), and 4 vacancies' formation energies by 0.01 eV on average (0.3% of their size, and 0.02 eV at most). The search can miss a lower path or form. Of 53 routes that a test searched again, twice as hard and with other potentials, 4 ended with a saddle or a resting form over 0.1 eV lower, and 2 with one that much higher, by up to 23% of the barrier. ", "host": {"name": "IrSi", "structure": "MnP type", "space_group": "Pnma (62)", "r²SCAN lattice constants, Å": [5.54, 3.259, 6.265], "r²SCAN bulk modulus, GPa": 242, "supercell": "96 sites, at least 11.61 Å from their images", "formation energy, eV per atom": {"r²SCAN": -0.73, "PBEsol": -0.73, "RPBE": -0.66, "optB86b-vdW": -0.65}, "r²SCAN mean Bader charges, e": {"Ir": -1.32, "Si": 1.32}, "r²SCAN chemical potentials, in eV from the pure elements'": {"Ir-rich": {"Ir": 0.0, "Si": -1.46}, "Si-rich": {"Ir": -1.46, "Si": 0.0}}}, "values": {"migration barrier, eV": {"r²SCAN": 1.31, "PBEsol": 1.18, "RPBE": 1.26, "optB86b-vdW": 1.18}, "solution energy, eV": {"r²SCAN": 0.99, "PBEsol": 1.3, "RPBE": 0.92, "optB86b-vdW": 0.94}, "highest saddle over the guest's own element, eV": {"r²SCAN": 2.3, "PBEsol": 2.48, "RPBE": 2.18, "optB86b-vdW": 2.12}, "directions": "That barrier is for travel along [0 1 0] or any equivalent.", "migration barrier within the (1 0 0) plane or any equivalent, eV": {"r²SCAN": 1.38, "PBEsol": 1.26, "RPBE": 1.26, "optB86b-vdW": 1.18}, "migration barrier in all three dimensions, eV": {"r²SCAN": 1.86, "PBEsol": 1.75, "RPBE": 1.72, "optB86b-vdW": 1.66}, "with the guest never resting on a host atom's site": {"lowest such form over the lowest of all, eV": {"r²SCAN": 0.48, "PBEsol": 0.42, "RPBE": 0.45, "optB86b-vdW": 0.32}, "migration barrier from that form, eV": {"r²SCAN": 0.9, "PBEsol": 0.84, "RPBE": 0.81, "optB86b-vdW": 0.86}}, "agreement": "r²SCAN, PBEsol, RPBE and optB86b-vdW put the migration barrier from 1.18 to 1.31 eV, a spread of 10% of r²SCAN's value."}, "rates": {"about": "Each is log₁₀ of a rate in s⁻¹, as ν exp(−E/kT) with that functional's energy. ν is 5.1 THz, the frequency in a sine-shaped well of the limiting hop's r²SCAN height, length and mass. That leaves out the entropy and the number of equivalent hops, which can add two or more decades, and an error of 0.1 eV is 0.75 decades at 400 °C.", "one interstitial's passages over the highest saddle": {"100 °C": {"r²SCAN": -4.9, "PBEsol": -3.2, "RPBE": -4.3, "optB86b-vdW": -3.3}, "400 °C": {"r²SCAN": 2.9, "PBEsol": 3.9, "RPBE": 3.3, "optB86b-vdW": 3.9}, "800 °C": {"r²SCAN": 6.6, "PBEsol": 7.2, "RPBE": 6.8, "optB86b-vdW": 7.2}}}, "the lowest form, in r²SCAN": {"form": "The guest is on a site of Ir, 0.07 Å from its centre. An atom of Ir (2.6 Å from the guest) lies off the sites, 2.23 Å from an atom of Si.", "guest's nearest atoms' distances, Å": {"Ir": [2.55, 2.71, 2.85, 2.85, 2.85], "Si": [2.62, 2.66, 2.66, 2.83, 2.83, 2.87]}, "guest's Bader charge, e": 1.61, "guest's Bader volume, Å³": 9.4, "guest's moment, μB": 0.0, "relaxation volume, Å³": 23.2, "atoms around the guest (x y z from it, Å)": "Ir 0.98 0.00 2.35; Si 1.92 0.00 -1.78; Si -1.85 1.70 -0.86; Si -1.85 -1.71 -0.86; Ir -2.65 0.00 0.57; Si 1.04 2.10 1.59; Si 1.04 -2.10 1.58; Ir -0.01 1.48 -2.43; Ir -0.01 -1.49 -2.43; Ir 2.82 0.00 0.47; Si -1.31 0.00 2.55; Ir -0.06 3.33 0.01; Ir -0.06 -3.34 0.01"}, "the highest saddle, in r²SCAN": {"on a hop in which": "the guest moves 1.46 Å", "guest's nearest atoms' distances, Å": {"Ir": [2.4, 2.53, 2.61, 2.69, 3.09], "Si": [2.55, 2.58, 2.7, 2.9, 3.1]}, "guest's Bader charge, e": 1.53, "guest's Bader volume, Å³": 9.1, "guest's moment, μB": 0.0, "relaxation volume, Å³": 20.6, "atoms around the guest (x y z from it, Å)": "Ir -0.83 -0.90 2.07; Ir 2.01 -0.77 1.32; Si 0.64 -0.61 -2.39; Si -2.28 0.92 0.78; Ir -0.67 1.33 -2.14; Ir 2.06 1.07 -1.35; Si 0.27 2.66 -0.40; Si -1.75 -2.29 0.34; Ir -0.75 2.41 1.78; Si 1.01 0.86 2.80; Ir -0.78 -2.40 -1.85; Ir 1.98 -2.34 -1.38; Ir 2.00 2.44 1.31"}, "path": {"about": "Energies here are r²SCAN's with the quicker settings, over form A, which is the lowest with the final ones. These hops can be repeated without end, and each round advances the guest by 3.26 Å along [0 1 0] on average.", "forms": {"A": {"energy, eV": 0.0, "form": "The guest is on a site of Ir, 0.07 Å from its centre. An atom of Ir (2.6 Å from the guest) lies off the sites, 2.23 Å from an atom of Si."}, "B": {"energy, eV": 0.45, "form": "The guest lies off the sites, 1.98 Å from the nearest."}, "C": {"energy, eV": 0.73, "form": "The guest lies off the sites, 1.51 Å from the nearest. Empty or shared site: Si (1.5 Å from the guest). An atom of Si (2.7 Å from the guest) lies off the sites, 2.26 Å from an atom of Ir."}, "D": {"energy, eV": 1.15, "form": "The guest is on a site of Si, 0.21 Å from its centre. An atom of Si (2.4 Å from the guest) lies off the sites, 2.3 Å from an atom of Si."}}, "hops": [{"from": "B", "to": "C", "in which": "an atom of Si moves 1.33 Å", "top, eV": 0.86}, {"from": "C", "to": "D", "in which": "the guest moves 1.46 Å", "top, eV": 1.27}, {"from": "D", "to": "C", "in which": "the guest moves 1.46 Å", "top, eV": 1.27}, {"from": "C", "to": "B", "in which": "an atom of Si moves 1.33 Å", "top, eV": 0.86}]}, "run_times": ["r²SCAN relaxation of the perfect supercell, in our DFT code (96 atoms): 40 s on 16 vCPUs (AMD EPYC).", "r²SCAN single points at the full cutoff, on the fine mesh with a search for lower electronic states, and on the coarse mesh, in our DFT code, 7 runs (96 to 97 atoms): 32 to 50 s each on one H100.", "single points in PBEsol, RPBE, optB86b-vdW, in our DFT code, 2 runs (96 to 97 atoms): 12 to 42 s each on one H100.", "relaxations of a reference crystal or molecule in each functional, in our DFT code, 8 runs (1 to 8 atoms): 8 to 105 s each on 8 vCPUs (AMD EPYC).", "a search for forms and paths with the learned potential PET-OMat-S 1.0, which only proposes structures (97 atoms): 1,350 s on 8 vCPUs (AMD EPYC).", "a stretch of the search for the lowest path, which is many r²SCAN relaxations and elastic bands, in our DFT code (97 atoms): 324 s on one H100."]}